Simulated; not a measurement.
{"formula": "Hg3ZrSe2F6", "space_group": "P-3m1", "property": "effective masses", "method": {"name": "r²SCAN without spin–orbit coupling or phonons, as the bare bands' conductivity masses, averaged over each edge's carriers at 300 K", "program": "The DFT code and BoltzTraP2 26.3.1", "known_error": "We have no test on bands as narrow as its holes', whose masses depend strongly on the functional, and whose real carriers often hop as small polarons, while in our tests the electrons' masses of 12 semiconductors were 8% off HSE06's."}, "notes": ["A carrier's mass is the harmonic mean over directions.", "The distance to the next band is the least at one k-point, among the states within 0.1 eV of the edge.", "Spin–orbit coupling on its heavy atoms can change the masses markedly.", "The remaining notes are on the crystal's structure and ground state.", "The gap of a halide in r²SCAN is typically 25 to 35% too narrow, by our tests."], "structure": {"cell": {"a": 7.31, "c": 5.039}, "sites": [["Hg", "3e", 0.5, 0, 0], ["Zr", "1b", 0, 0, 0.5], ["Se", "2d", "1/3", "2/3", 0.2673], ["F", "6i", 0.1321, 0.8679, 0.7252]], "relaxed_in": "r²SCAN", "starting_structure": "a guess, made by putting other elements into another crystal's structure, and relaxing or resizing it with learned potentials"}, "values": {"electron_mass_mₑ": 0.7, "electron_masses_by_direction_mₑ": {"in the ab plane": 0.72, "along c": 0.67}, "electron_density_of_states_mass_mₑ": 0.69, "effective_density_of_conduction_states_at_300_K_per_cm3": 1.4e+19, "conduction_bottom_at": "Γ", "distance_to_the_next_conduction_band_eV": 1.21, "hole_mass_mₑ": 3.3, "hole_masses_by_direction_mₑ": {"in the ab plane": 3.3, "along c": 3.2}, "hole_density_of_states_mass_mₑ": 5.9, "effective_density_of_valence_states_at_300_K_per_cm3": 3.6e+20, "valence_top_at": "M", "distance_to_the_next_valence_band_eV": 0.0}, "ground_state": {"method": "r²SCAN", "program": "dft", "energy_above_hull_meV_per_atom": 0, "magnetic_order": "none"}, "run_times": {"this_property": ["r²SCAN single point with band energies (12 atoms, 60 k-points, bands at 31 k-points): 11 s on 4 vCPUs (AMD EPYC).", "r²SCAN single point with band energies, 4 runs (12 atoms, 60 k-points): from 10 s (bands at 187 k-points) to 41 s (bands at 320 k-points) on 16 vCPUs, summing to 71 s.", "BoltzTraP2, band interpolation and Boltzmann transport (12 atoms, 6 bands, 278 irreducible k-points): 7 s on 4 vCPUs (AMD EPYC).", "Together these used 20 vCPU-minutes."]}}